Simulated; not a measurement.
{"formula": "Ca3Gd4O9", "space_group": "R3", "property": "surface energy and band edges", "of": {"face": "(1 0 -1 4)", "terminations": ["GdO, with O at 0.43 Å beneath it as cut", "O, with Ca at 0.38 Å beneath it as cut"]}, "method": {"name": "r²SCAN on a slab, with HSE06 for the band edges that are marked so", "program": "dft"}, "notes": ["The cut breaks 11.1 Gd–O (2.26 to 2.66 Å) and 6.3 Ca–O (2.27 to 2.69 Å) bonds per nm², for the two new faces together.", "The slab's two sides differ, so its energy and stress are their means, and any pair of numbers is in the order of the terminations.", "The slab is bare and stoichiometric. A learned potential (PET-OMat, with Tb for Gd) chose its cut and starting positions, from which r²SCAN relaxed it, with its middle held.", "The remaining notes are on the crystal's structure and ground state.", "The gap in r²SCAN is typically 20 to 30% too narrow, by our tests.", "r²SCAN can choose the wrong magnetic order, or give one to a crystal that really has none."], "caution": "Some of these results are doubtful; see the notes after them.", "structure": {"cell": {"a": 5.839, "c": 25.449}, "sites": [["Ca", "3a", 0, 0, 0], ["Ca", "3a", 0, 0, 0.1812], ["Ca", "3a", 0, 0, 0.5652], ["Gd", "3a", 0, 0, 0.3083], ["Gd", "3a", 0, 0, 0.4352], ["Gd", "3a", 0, 0, 0.7425], ["Gd", "3a", 0, 0, 0.8732], ["O", "9b", 0.023, 0.6506, 0.0372], ["O", "9b", 0.0411, 0.3372, 0.9236], ["O", "9b", 0.0436, 0.7079, 0.485]], "relaxed_in": "r²SCAN", "starting_structure": "a guess, made by putting other elements into a known structure and scaling its cell", "slab": {"atoms": 160, "thickness_A": 19.8, "surface_cell": {"a": 5.84, "b": 21.67, "gamma": 90.0}}}, "values": {"mean_surface_energy_J_per_m2": null, "ionisation_energy_eV": null, "electron_affinity_eV": null}, "ground_state": {"method": "r²SCAN", "program": "dft", "energy_above_hull_meV_per_atom": 143, "magnetic_order": "antiferromagnetic", "kind_of_order_is_decided_in_this_method": false}, "notes_on_the_results": {"notes": ["The slab, or the cell that it's set against, may not have kept the crystal's state of spins and orbitals, since the slab has under a quarter of that cell's gap. So its figures are unreliable, and none is given as a value.", "The remaining notes are on the crystal's structure and ground state.", "The crystal's relaxation moved far from the starting structure.", "The magnetic order is undecided, since the lowest states are too close to rank with confidence.", "The gap depends on the order: in r²SCAN and on the same k-points, another state, with a net moment of 14.0 μB per formula unit, has a gap that is 0.17 eV narrower."], "on_the_method": {"known_error": "None applies, since it gives no value."}}, "run_times": {"this_property": ["The learned potential PET-OMat, first guess at the structure, which DFT may not use (32 atoms): 10 s on 4 vCPUs (AMD EPYC).", "The learned potential PET-OMat, screening and relaxations of candidate slabs, 7 runs: from 10 s (at most 96 atoms) to 6.1 min (at most 200 atoms, 8 faces) on 16 vCPUs, summing to 20 min.", "r²SCAN single point, 28 runs (spin-polarised): from 21 s (32 atoms, 32 k-points) to 26 min (160 atoms, 8 k-points, cell with vacuum) on 16 vCPUs, summing to 2.6 h.", "r²SCAN single point, 8 runs (spin-polarised, cell with vacuum): from 16 min to 51 min (both of those: 160 atoms, 30 k-points) on 32 vCPUs, summing to 3.6 h.", "r²SCAN relaxation in a fixed cell, 5 runs (3 k-points, spin-polarised, cell with vacuum): from 92 s (96 atoms, 6 steps) to 8.9 min (160 atoms, 11 steps) on 16 vCPUs, summing to 27 min.", "r²SCAN relaxation in a fixed cell, 2 runs (spin-polarised, cell with vacuum): 6.7 min (192 atoms, 3 k-points, 7 steps) and 23 min (160 atoms, 14 k-points, 6 steps) on 32 vCPUs (AMD EPYC).", "r²SCAN single point with band energies, 2 runs (spin-polarised, cell with vacuum): 14 min (160 atoms, 10 k-points, bands at 22 k-points) and 45 min (192 atoms, 5 k-points, bands at 14 k-points) on 16 vCPUs.", "r²SCAN single point with band energies (160 atoms, 30 k-points, bands at 14 k-points, spin-polarised, cell with vacuum): 22 min on 32 vCPUs (AMD EPYC).", "r²SCAN single point with band energies (32 atoms, 16 k-points, bands at 1 k-point, spin-polarised): 35 s on 4 vCPUs (Intel Xeon).", "HSE06 single point with band energies (32 atoms, 16 k-points, bands at 1 k-point, spin-polarised): 1.9 min on 16 vCPUs (AMD EPYC).", "HSE06 single point (96 atoms, 4 k-points, spin-polarised, cell with vacuum): 6.9 min on 32 vCPUs (AMD EPYC).", "Together these used 219 vCPU-hours.", "These runs were for 9 cuts of its faces together."]}}